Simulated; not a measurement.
{"film": "amorphous In–Ga–Zn oxide (In:Ga:Zn = 2:2:1)", "defect": "an added N₂ molecule", "method": "Plane-wave PAW DFT in our DFT code, at the one k-point (¼, ¼, ¼) and at the film's own fixed lattice. r²SCAN found the structures, with the middle of a smooth cutoff at 330 eV in the searches and then at 540 eV. HSE06, DD-PBE0 and HISS are single points at those structures, at 510 eV. DD-PBE0 has 1/ε∞ = 0.278 of exact exchange, by the film's calculated ε∞, and HISS is a double range-separated hybrid. An even number of electrons was relaxed without spin, and then tested for a lower magnetic state in r²SCAN, but not in the hybrids. \"HSE06, relaxed\" is no single point, but has each structure converged again in HSE06. At each charge DFT relaxed starting structures about the site. Where a first round of those gave a form of the wanted sort, with an even number of electrons, a learned potential proposed more. The lowest form of that sort was taken, which needn't be the lowest in the cell. Where hops were searched, it then settled, step by step, into any lower minimum that it reaches with its charge kept, either over less than 0.2 eV or, if that minimum is no hop away, by a way no higher than its lowest hop. The film wasn't annealed about it. Only whole, neutral N₂ was searched. The first starts lay within about 3.5 Å of the chosen O, and were followed wherever they relaxed to. No dispersion correction was added, which would lower a molecule's energy in the film. Its turning and rattling are treated as harmonic vibrations, which is crude in a wide void. A formation energy counts from the free molecule at rest. A site that has no such form, as one that traps nothing, has no value. Two sites that lead to one form count once. Each quantity is over the sites that have it in all the methods shown, if there are at least four, and a method that lacks over a fifth of its sites isn't shown. Any groups are by the metals about the defect's anion, or for a level or a filling about the O that was taken out.", "film's_making": "The film is modelled by 8 cubic, periodic and stoichiometric cells of 168 atoms, with no surface and no hydrogen of their own. A learned potential cooled each from a melt, at 10 K/ps from 1,900 to 700 K, at no pressure. r²SCAN relaxed the cells to zero pressure, though a cube keeps a shear stress of about 1 GPa, and aged them: it put a vacancy (neutral, and +2) or a proton at each O, or a hydride beside each metal atom, relaxed, undid that and relaxed again, and kept any form that was over 0.04 eV lower with no O–O or metal–metal bond. A wider search can still find lower ones. A sputtered or ALD film isn't made so, and its structure may differ.", "known_errors": {"levels": "At 30 sites of ten such defects in three compositions, r²SCAN's search was repeated with up to twice the starts and other random shakes. Of their 55 forms, 51 kept their energy within 0.05 eV. The other four differed by 0.3 to 0.5 eV (20 to 35% of r²SCAN's mean gap), two each way, so a search can miss a lower form. In cells four times as large, relaxed again in r²SCAN at the lower cutoff and with no new search, 55 formation energies moved by 0.13 eV, and 39 levels by 0.12 (root mean squares; both about 9% of that gap). Those of charged added O, of two holes and of two trapped electrons moved by up to 0.5. At the same structures, 16 r²SCAN levels differed in VASP by 0.04 eV, and 47 formation energies by 0.08 (root mean squares; 3 and 6% of that gap)."}, "lab_check": {"levels": "No energy or level of this defect in an amorphous film was compared with a measurement, so those and their trends with composition are unchecked."}, "density_g/cm³": 5.88, "sites": "8 in 8 cells, each an O that was chosen beside its cell's widest void", "of_which_had_their_hops_searched,_and_so_could_settle_lower": 7, "mean_gap_eV": {"r²SCAN": 1.39, "HSE06": 2.51, "DD-PBE0": 3.48, "HISS": 3.44, "HSE06, relaxed": 2.56}, "the formation energy at charge 0, in eV": {"sites": 8, "mean": {"r²SCAN": 0.72, "HSE06": 1.07, "DD-PBE0": 1.03, "HISS": 0.92, "HSE06, relaxed": 1.07}, "standard_deviation": {"r²SCAN": 0.4, "HSE06": 0.46, "DD-PBE0": 0.46, "HISS": 0.49, "HSE06, relaxed": 0.46}, "least": {"r²SCAN": 0.1, "HSE06": 0.34, "DD-PBE0": 0.29, "HISS": 0.1, "HSE06, relaxed": 0.34}, "most": {"r²SCAN": 1.1, "HSE06": 1.54, "DD-PBE0": 1.51, "HISS": 1.47, "HSE06, relaxed": 1.53}}}